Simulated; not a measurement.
{"property": "migration barrier, by several methods", "host": "BaF2", "host_structure": "fluorite-type", "defect": "vacancy of Ba", "charge": -2, "unpaired_electrons": 0, "definition": "One hop of an atom of Ba into the fully charged vacancy, over the shortest distance between two sites of that element (in r²SCAN's perfect crystal, 4.38 Å), counted from the lower of its two ends. It had one elastic band, and no other path or form was sought, so it needn't be the barrier to long-range diffusion. That charge needn't be the stable one.", "in_every_method": "The structures are r²SCAN's, in fixed supercells on the host's r²SCAN lattice, and the other methods' values are at those. A method shares the doubts of those that it builds on. There is no zero-point, thermal or spin–orbit term, and the two functionals have no added dispersion term. The supercells have no spin polarisation. A charged cell has a uniform background, and no correction, which would nearly cancel in a barrier.", "check_against_measurements": "The measured barriers were in cubic halides, LiH, MgO and SrTiO₃, and all but one were under 1 eV, so they say little of other oxides, nitrides or higher charges, whose errors may be several times as large.", "methods": [{"method": "r²SCAN", "program": "dft", "how": "Plane-wave PAW DFT at 520 eV, in 324 sites. The structures were relaxed with Γ alone, and the value is from single points with one mean-value k-point.", "known_error": "It missed 18 measured barriers of vacancies in simple salts and oxides by 0.10 eV on average (at worst 0.34 too low).", "barrier_eV": 2.07, "energies_of_the_band's_images_as_relaxed_eV": [0.0, 0.38, 1.28, 2.07, 2.07, 0.81, 0.0]}, {"method": "HSE06", "program": "dft", "how": "r²SCAN's value, plus the change from r²SCAN to HSE06 in self-consistent single points, in 96 sites at 520 eV with one mean-value k-point.", "known_error": "It missed 18 measured barriers of vacancies in simple salts and oxides by 0.12 eV on average (at worst 0.38 too low).", "barrier_eV": 2.02}, {"method": "RPA+ on r²SCAN's orbitals", "program": "dft", "how": "r²SCAN's value, plus the change from r²SCAN to exact exchange with random-phase correlation and a local short-range correction, evaluated once on r²SCAN's orbitals. That is for the whole cell of 96 sites at 500 eV, without the cores' correlation, at the one k-point (½, ½, 0).", "known_error": "It missed 18 measured barriers of vacancies in simple salts and oxides by 0.09 eV on average (at worst 0.33 too low). Another k-point moved its change by up to 0.24 eV in a test with a small gap, and by 0.03 or less in four others.", "barrier_eV": 2.18, "each_run_with_its_scf": ["31.4 minutes on 32 vCPUs, with 25 GiB", "31.3 minutes on 32 vCPUs, with 25 GiB"]}, {"method": "RPA+ on HSE06's orbitals", "program": "dft", "how": "HSE06's value, plus the change from HSE06 to exact exchange with random-phase correlation and a local short-range correction, evaluated once on HSE06's orbitals. That is for the whole cell of 96 sites at 500 eV, without the cores' correlation, at the one k-point (½, ½, 0).", "known_error": "It missed 18 measured barriers of vacancies in simple salts and oxides by 0.09 eV on average (at worst 0.34 too low). Other k-points moved its change by up to 0.05 eV in five hops in Si and Ge.", "barrier_eV": 2.16, "each_run_with_its_scf": ["39.7 minutes on 32 vCPUs, with 32 GiB", "41.1 minutes on 32 vCPUs, with 32 GiB"]}, {"method": "CCSD(T) embedded in RPA+", "program": "dft", "how": "The value in RPA+ on HSE06's orbitals, plus the change when coupled cluster with singles, doubles and perturbative triples replaces it for 72 electrons on and around 1 Ba and 8 F, in the same cell and at the same k-point. It keeps about 8 to 11 virtual natural orbitals for each occupied one, with an MP2 correction for more. The rest of the crystal stays in RPA+.", "known_error": "It missed 18 measured barriers of vacancies in simple salts and oxides by 0.09 eV on average (at worst 0.34 too low). A larger region or more virtual orbitals moved it by up to 0.03 eV in five simple closed-shell hops.", "barrier_eV": 2.18, "each_run_with_its_scf_and_rpa": ["120.8 minutes on 60 vCPUs, with 50 GiB", "131.9 minutes on 60 vCPUs, with 50 GiB"]}], "warnings_in_those_runs": {"correlation_precision": "With these settings, the correlated method runs partly below double precision."}, "structures": {"about": "r²SCAN's places in the smaller cell, in Å, of the atoms near the change, at the minimum and then at the saddle, where like atoms are paired by nearness. A star marks CCSD(T)'s region.", "unit_cell_ang": [[6.195, 0.0, 0.0], [0.0, 6.195, 0.0], [0.0, 0.0, 6.195]], "supercell_ang": [[12.389, 0.0, 0.0], [0.0, 12.389, 0.0], [0.0, 0.0, 12.389]], "atoms": ["Ba* 0.00 0.00 0.00 → 0.62 0.00 1.79", "F* 1.32 1.75 1.32 → 1.66 2.12 1.60", "F* 1.32 -1.75 1.32 → 1.65 -2.12 1.60", "F* -1.62 -1.55 1.52 → -1.48 -1.57 1.68", "F* -1.62 1.55 1.52 → -1.48 1.57 1.68", "F* 1.52 -1.55 -1.62 → 1.65 -1.66 -1.60", "F* 1.52 1.55 -1.62 → 1.65 1.66 -1.60", "F* -1.59 1.56 -1.59 → -1.71 1.67 -1.70", "F* -1.59 -1.56 -1.59 → -1.71 -1.67 -1.70", "F 1.32 -1.75 4.82 → 1.28 -1.59 4.52", "F 1.32 1.75 4.82 → 1.28 1.59 4.52"]}, "run_times": ["r²SCAN relaxation of the crystal, in the DFT code (12 atoms): 19 s on 16 vCPUs (AMD EPYC).", "r²SCAN relaxation, in the DFT code, 4 runs (95 to 323 atoms): 29 to 190 s each on 16 vCPUs (AMD EPYC).", "r²SCAN elastic band, in the DFT code, 2 runs (95 to 323 atoms): 77 to 399 s each on 32 vCPUs (AMD EPYC).", "r²SCAN single point, in the DFT code, 4 runs (95 to 323 atoms): 11 to 160 s each on 16 vCPUs (AMD EPYC).", "HSE06 single point, in the DFT code, 2 runs (95 atoms): 87 s each on 16 vCPUs (AMD EPYC).", "RPA+ single point on r²SCAN's orbitals, in the DFT code, 2 runs (95 atoms): 1,880 to 1,884 s each on 32 vCPUs (AMD EPYC).", "RPA+ single point on HSE06's orbitals, in the DFT code, 2 runs (95 atoms): 2,386 to 2,468 s each on 32 vCPUs (AMD EPYC).", "CCSD(T) within RPA+ single point on HSE06's orbitals, in the DFT code, 2 runs (95 atoms): 7,246 to 7,913 s each on 60 vCPUs (Intel Xeon)."]}